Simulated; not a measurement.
{"material": "Pnma CoB(001) on P6₃mc BeO(10-10)", "family": "metals on semiconductors and insulators", "design": {"substrate": "BeO", "film": "CoB", "fit": 1}, "method": "One abrupt interface between two stoichiometric slabs in vacuum, at 0 K, with the film strained to the substrate. Indices are on the axes of each space group's standard setting. Each crystal was relaxed beforehand in r²SCAN+rVV10 in VASP. The learned potential PET-MAD ranked its faces and endings, and with D3 chose the arrangement, and but for magnetic metals and some other magnets set the film's thinning and inner displacements and each slab's far face, which DFT holds as they are. r²SCAN+rVV10 in our DFT code (PAW, 480 eV, dipole correction) relaxed up to 6 Å on each side of the interface, and the same atoms of each slab alone, for up to three pairs of endings. The values are those of the pair with the highest work of separation less the cost of its two cuts, which is the potential's less what the bare slabs gain in DFT. Band edges are those of the unstrained bulk crystals in HSE06, plus any spin–orbit shift from r²SCAN in VASP, lined up by the atoms' potentials in each slab's middle, and followed to the interface along any field there.", "check_against_measurements": {"summary": "The barriers were compared with published measurements on 249 pairs, whatever face was measured and with a pair's two barriers related by its measured gap, and were 0.45 eV off for electrons and 0.53 for holes (root mean square), with the largest misses on wide gaps. Their differences between two substrates under one metal beat predicting none, though for electrons only narrowly without the gaps of over 5 eV, but those between two metals on one substrate didn't: they were 0.44 eV off against 0.38, though 70% of those measured at 0.2 eV or more had the right sign. The works were compared with those of 62 pairs, mostly from liquid drops on ceramics or glass and then raised by 28% (the median by which the solid metals' calculated surface energies exceed their liquids' measured surface tensions), and were 0.76 J/m² too high on average, most of all on nitrides, SiC and diamond, and their differences were worse than predicting none (1.04 against 0.54 J/m²). The dipole is unchecked. Where two metals' barriers were calculated to differ by 0.65 eV or more, the measured difference was typically a third of that, so a ranking of metals is the calculation's, and may not hold in real contacts. The 25 electron barriers that were calculated at 0.6 eV or less, with 1.5 eV or more for holes, were 0.5 eV too low on average. About a fifth of the library was added after this comparison: most of its magnets, ordered alloys and semimetals, every crystal of over 24 atoms, and those with Pr, Nd or a noble gas. Eleven electron barriers with those metals, seven of them Cr's, were then 0.77 eV off, or 0.43 without Cr on BN, which was 2.2 eV too low. Three more were stopped unfinished.", "properties": {"electron barrier": {"bar": "missed, with an error in a change of substrate of 0.63 eV, against a bar of 0.40 and 1.31 for predicting no change", "least_change_taken_as_resolved": "0.65 eV"}, "hole barrier": {"bar": "missed, with an error in a change of substrate of 0.80 eV, against a bar of 0.40 and 1.71 for predicting no change", "least_change_taken_as_resolved": "0.8 eV"}}, "failed": {"a barrier's change between two metals on one substrate": "an error of 0.44 eV, against a bar of 0.40 and 0.38 for predicting no change", "work of separation": "an error in a change of 1.04 J/m², against a bar of 0.45 and 0.54 for predicting no change"}}, "known_limit": "Against measurements of liquid metals on crystals with a gap, this method's works of separation did worse than predicting no change. They are those of ideal, clean faces, and can be many times the measured ones, above all on diamond, SiC and nitrides.", "warnings": ["Nothing tests how far the two crystals would react in time, or whether this interface could be grown. Other faces, endings or oxygen contents can give very different values."], "substrate": {"formula": "BeO", "space_group": "P6_3mc", "lattice_lengths_A": [2.689, 2.689, 4.366], "face": "(10-10)", "cells_in_the_ending": 1, "outer_planes_before_relaxing": "BeO, BeO at 0.8 Å, BeO at 2.3 Å", "on_the_relaxed_bare_face": "each element's outermost atom lies at a depth of 0.0 Å for O and 0.2 Å for Be", "hse06_gap_eV": 9.59, "r2scan_rvv10_gap_without_spin_orbit_coupling_eV": 8.51, "spin_orbit_coupling_included": false, "bare_ionisation_energy_eV": 8.48, "bare_electron_affinity_eV": -1.11}, "film": {"formula": "CoB", "space_group": "Pnma", "lattice_lengths_A": [5.106, 3.041, 3.88], "face": "(001)", "cells_in_the_ending": 1, "outer_planes_before_relaxing": "CoB, CoB at 1.0 Å, CoB at 1.9 Å, CoB at 2.9 Å", "on_the_relaxed_bare_face": "each element's outermost atom lies at a depth of 0.0 Å for Co and 0.1 Å for B", "note": "The lattice lengths are the unstrained crystal's, and the bare levels the strained film's.", "bare_work_function_eV": 4.94}, "fit": "3 cells of CoB(001) on 4 of BeO(10-10), with [100] along [1-21-3], in 47.0 Å² and 184 atoms; the film is strained by +3.2% and −2.4% in the plane and −0.1% along its normal", "values": {"electron_barrier_eV": 5.11, "hole_barrier_eV": 4.49, "work_of_separation_J_per_m2": 1.26, "shortest_distance_across_A": 1.49, "interface_dipole_eV": 0.95}, "standard_errors": {}, "definitions": {"electron_barrier_eV": "The substrate's conduction edge less the Fermi level.", "hole_barrier_eV": "The Fermi level less the substrate's valence edge.", "work_of_separation_J_per_m2": "The energy to part the interface into two relaxed slabs, with the film still strained.", "shortest_distance_across_A": "The shortest distance between an atom of the substrate and one of the film.", "interface_dipole_eV": "How far joining raises the film's levels against the substrate's, from where a common vacuum level puts them."}, "search": ["the learned potential PET-MAD, with D3's dispersion, relaxed 32 placings of 2 pairs of endings, and has a work of separation of 1.50 J/m² for this one", "BeO ends, before relaxing and in one cell of its face, in BeO, BeO at 0.8 Å, BeO at 2.3 Å", "CoB ends, before relaxing and in one cell of its face, in CoB, CoB at 1.0 Å, CoB at 1.9 Å, CoB at 2.9 Å"], "other_endings": ["in the same DFT with CoB ending in another arrangement of the same planes, which ranks 0.22 J/m² behind: electron barrier 5.11 eV, hole barrier 4.49 eV, dipole +1.25 eV and work of separation 1.11 J/m², with a bare work function of 5.25 eV for CoB and B–O nearest across (its joined cell's furthest atom, of B, moved 0.38 Å)"], "bonding": "shortest distance across 1.49 Å (B–O, the film's atom first); contacts within 1.17 times their covalent radii and 0.7 Å of both atoms' shortest: B–O 2.1 per nm² at 1.49 Å, Co–O 4.3 per nm² at 1.98–2.13 Å, Co–Be 4.3 per nm² at 2.30–2.33 Å", "structure": {"cell_A": [[2.689, 4.366, 0.0], [-8.066, 4.366, 0.0], [0.0, 0.0, 40.32]], "symbols": "Be O Be O Be O Be O Be O Be O Be O Be O Be O Be O Be O Be O Be O Be O Be O Be O Be O Be O Be O Be O Be O Be O Be O Be O Be O Be O Be O Be O Be O Be O Be O Be O Be O Be O Be O Be O Be O Be O Be O Be O Be O Be O Be O Be O Be O Be O Be O Be O Be O Be O Be O Be O Be O Be O Be O Be O B Co Co B B Co Co B B Co Co B B Co Co B B Co Co B B Co Co B B Co Co B B Co Co B B Co Co B B Co Co B B Co Co B B Co Co B B Co Co B B Co Co B B Co Co B B Co Co B B Co Co B B Co Co B", "substrate_atoms": 112, "positions_from_the_learned_potential_A": [[-5.38, 4.23, 6.9], [-2.69, 7.11, 6.68], [-4.03, 6.56, 7.31], [-4.04, 4.9, 7.38], [-6.72, 4.35, 9.0], [-4.03, 7.09, 8.97], [-2.69, 6.56, 9.72], [-2.69, 4.9, 9.73], [-5.38, 4.37, 11.28], [-2.69, 7.08, 11.28], [-4.03, 6.55, 12.06], [-4.03, 4.9, 12.06], [-6.72, 4.37, 13.61], [-4.03, 7.08, 13.61], [-2.69, 6.55, 14.39], [-2.69, 4.9, 14.39], [-5.38, 4.37, 15.94], [-2.69, 7.08, 15.94], [-4.03, 6.55, 16.72], [-4.03, 4.9, 16.72], [-6.72, 4.37, 18.26], [-4.03, 7.08, 18.29], [-5.37, 6.54, 19.03], [-5.37, 4.9, 19.06], [-5.39, 4.38, 20.64], [-2.7, 7.09, 20.67], [-4.05, 6.47, 21.29], [-4.01, 4.89, 21.34], [-2.69, 4.23, 6.9], [-2.69, 2.74, 6.68], [-4.03, 2.2, 7.31], [-1.35, 4.9, 7.38], [-4.03, 4.35, 9.0], [-4.03, 2.72, 8.97], [-2.69, 2.19, 9.72], [-0.0, 4.9, 9.73], [-2.69, 4.37, 11.28], [-2.69, 2.72, 11.28], [-1.34, 6.55, 12.06], [-1.34, 4.9, 12.06], [-4.03, 4.37, 13.61], [-4.03, 2.72, 13.61], [-2.69, 2.18, 14.39], [-0.0, 4.9, 14.39], [-2.69, 4.37, 15.94], [-2.69, 2.72, 15.94], [-1.34, 6.55, 16.72], [-1.34, 4.9, 16.72], [-4.04, 4.38, 18.26], [-4.04, 2.73, 18.28], [-2.69, 6.55, 19.03], [-2.68, 4.91, 19.05], [-2.72, 4.35, 20.56], [-2.71, 2.72, 20.61], [-4.04, 2.2, 21.34], [-1.34, 4.93, 21.37], [-5.38, 8.59, 6.9], [-5.38, 7.11, 6.68], [1.34, 2.2, 7.31], [-6.72, 4.9, 7.38], [1.34, 4.35, 9.0], [1.34, 2.72, 8.97], [-5.38, 6.56, 9.72], [-5.38, 4.9, 9.73], [-5.38, 8.73, 11.28], [-5.38, 7.08, 11.28], [-6.72, 6.55, 12.06], [-6.72, 4.9, 12.06], [1.34, 4.37, 13.61], [1.34, 2.72, 13.61], [-5.38, 6.55, 14.39], [-5.38, 4.9, 14.39], [-5.38, 8.73, 15.94], [-5.38, 7.08, 15.94], [-6.72, 6.55, 16.72], [-6.72, 4.9, 16.72], [1.35, 4.37, 18.25], [1.35, 2.72, 18.28], [0.0, 2.16, 18.99], [0.02, 0.54, 19.02], [0.0, 0.03, 20.62], [-5.35, 7.11, 20.63], [1.32, 2.22, 21.25], [-6.71, 5.0, 21.33], [-0.0, 4.23, 6.9], [-0.0, 2.74, 6.68], [-1.35, 2.2, 7.31], [1.34, 4.9, 7.38], [-1.34, 4.35, 9.0], [-1.35, 2.72, 8.97], [-0.0, 2.19, 9.72], [-0.0, 0.54, 9.73], [-0.0, 4.37, 11.28], [-0.0, 2.72, 11.28], [-1.34, 2.18, 12.06], [1.34, 4.9, 12.06], [-1.34, 4.37, 13.61], [-1.34, 2.72, 13.61], [-0.0, 2.18, 14.39], [-0.0, 0.53, 14.39], [-0.0, 4.37, 15.94], [-0.0, 2.72, 15.94], [-1.34, 2.18, 16.72], [1.34, 4.9, 16.72], [-1.35, 4.36, 18.24], [-1.36, 2.72, 18.27], [-2.7, 2.17, 18.99], [-0.02, 4.91, 19.01], [0.05, 4.37, 20.55], [-0.02, 2.75, 20.54], [-1.35, 2.08, 21.16], [1.34, 4.93, 21.22], [-5.5, 7.03, 33.62], [-3.46, 7.46, 33.64], [-4.7, 5.41, 32.87], [-6.82, 4.89, 32.86], [-5.64, 3.87, 31.88], [-5.08, 7.7, 31.79], [-6.44, 5.49, 30.88], [-4.32, 6.02, 30.88], [-5.5, 7.04, 29.92], [-3.37, 7.57, 29.91], [-4.72, 5.39, 28.97], [-6.84, 4.86, 28.96], [-5.66, 3.84, 27.99], [-5.1, 7.67, 27.98], [-6.44, 5.46, 27.05], [-4.34, 6.0, 27.02], [-5.51, 7.04, 26.09], [-3.36, 7.5, 26.01], [-4.83, 5.36, 25.11], [-6.87, 4.79, 25.1], [-5.74, 3.72, 24.02], [-5.24, 7.66, 24.13], [-6.72, 5.47, 23.23], [-3.9, 6.4, 23.71], [-2.81, 5.57, 33.62], [-0.77, 6.01, 33.64], [-2.01, 3.96, 32.87], [-4.13, 3.44, 32.86], [-2.96, 2.42, 31.88], [-2.39, 6.24, 31.79], [-3.75, 4.04, 30.88], [-1.63, 4.56, 30.88], [-2.81, 5.59, 29.92], [-0.68, 6.12, 29.91], [-2.03, 3.94, 28.97], [-4.15, 3.4, 28.96], [-2.97, 2.39, 27.99], [-2.41, 6.21, 27.98], [-3.77, 4.05, 27.02], [-1.62, 4.58, 27.04], [-2.79, 5.58, 26.08], [-0.67, 6.15, 26.08], [-2.03, 3.99, 25.16], [-4.1, 3.47, 25.01], [-2.86, 2.48, 24.09], [-2.05, 6.19, 24.0], [-3.58, 4.31, 23.25], [-1.46, 4.66, 22.84], [-0.12, 4.12, 33.62], [1.92, 4.55, 33.64], [0.68, 2.5, 32.87], [-1.45, 1.98, 32.86], [-0.27, 0.96, 31.88], [0.3, 4.79, 31.79], [-1.06, 2.58, 30.88], [1.06, 3.11, 30.88], [-0.12, 4.13, 29.92], [2.01, 4.66, 29.91], [0.66, 2.48, 28.97], [-1.47, 1.95, 28.96], [-0.29, 0.93, 27.99], [0.28, 4.76, 27.98], [-1.06, 2.6, 27.04], [1.05, 3.11, 27.05], [-0.11, 4.15, 26.06], [1.98, 4.66, 26.11], [0.67, 2.43, 25.19], [-1.47, 1.96, 25.13], [-0.37, 0.9, 24.16], [0.27, 4.79, 24.11], [-0.93, 2.73, 23.39], [1.02, 3.07, 23.34]], "relaxed_positions_A": [[-5.38, 4.23, 6.9], [-2.69, 7.11, 6.68], [-4.03, 6.56, 7.31], [-4.04, 4.9, 7.38], [-6.72, 4.35, 9.0], [-4.03, 7.09, 8.97], [-2.69, 6.56, 9.72], [-2.69, 4.9, 9.73], [-5.38, 4.37, 11.28], [-2.69, 7.08, 11.28], [-4.03, 6.55, 12.06], [-4.03, 4.9, 12.06], [-6.72, 4.37, 13.61], [-4.03, 7.08, 13.61], [-2.69, 6.55, 14.39], [-2.69, 4.9, 14.39], [-5.38, 4.37, 15.94], [-2.69, 7.08, 15.94], [-4.03, 6.55, 16.72], [-4.03, 4.9, 16.72], [-6.72, 4.37, 18.27], [-4.03, 7.08, 18.28], [-5.38, 6.55, 19.04], [-5.37, 4.9, 19.06], [-5.39, 4.38, 20.67], [-2.7, 7.09, 20.66], [-4.05, 6.46, 21.28], [-4.02, 4.89, 21.34], [-2.69, 4.23, 6.9], [-2.69, 2.74, 6.68], [-4.03, 2.2, 7.31], [-1.35, 4.9, 7.38], [-4.03, 4.35, 9.0], [-4.03, 2.72, 8.97], [-2.69, 2.19, 9.72], [0.0, 4.9, 9.73], [-2.69, 4.37, 11.28], [-2.69, 2.72, 11.28], [-1.34, 6.55, 12.06], [-1.34, 4.9, 12.06], [-4.03, 4.37, 13.61], [-4.03, 2.72, 13.61], [-2.69, 2.18, 14.39], [0.0, 4.9, 14.39], [-2.69, 4.37, 15.94], [-2.69, 2.72, 15.94], [-1.34, 6.55, 16.72], [-1.34, 4.9, 16.72], [-4.04, 4.38, 18.28], [-4.04, 2.73, 18.28], [-2.69, 6.56, 19.05], [-2.68, 4.91, 19.05], [-2.72, 4.36, 20.59], [-2.71, 2.73, 20.6], [-4.03, 2.22, 21.37], [-1.34, 4.95, 21.4], [-5.38, 8.59, 6.9], [-5.38, 7.11, 6.68], [1.34, 2.2, 7.31], [-6.72, 4.9, 7.38], [1.34, 4.35, 9.0], [1.34, 2.72, 8.97], [-5.38, 6.56, 9.72], [-5.38, 4.9, 9.73], [-5.38, 8.73, 11.28], [-5.38, 7.08, 11.28], [-6.72, 6.55, 12.06], [-6.72, 4.9, 12.06], [1.34, 4.37, 13.61], [1.34, 2.72, 13.61], [-5.38, 6.55, 14.39], [-5.38, 4.9, 14.39], [-5.38, 8.73, 15.94], [-5.38, 7.08, 15.94], [-6.72, 6.55, 16.72], [-6.72, 4.9, 16.72], [1.35, 4.37, 18.27], [1.35, 2.72, 18.27], [-0.0, 2.17, 19.01], [0.02, 0.54, 19.02], [0.0, 0.03, 20.65], [-5.36, 7.1, 20.62], [1.32, 2.21, 21.28], [-6.71, 4.99, 21.34], [-0.0, 4.23, 6.9], [-0.0, 2.74, 6.68], [-1.35, 2.2, 7.31], [1.34, 4.9, 7.38], [-1.34, 4.35, 9.0], [-1.35, 2.72, 8.97], [-0.0, 2.19, 9.72], [0.0, 0.54, 9.73], [0.0, 4.37, 11.28], [0.0, 2.72, 11.28], [-1.34, 2.18, 12.06], [1.34, 4.9, 12.06], [-1.34, 4.37, 13.61], [-1.34, 2.72, 13.61], [0.0, 2.18, 14.39], [0.0, 0.53, 14.39], [0.0, 4.37, 15.94], [0.0, 2.72, 15.94], [-1.34, 2.18, 16.72], [1.34, 4.9, 16.72], [-1.35, 4.37, 18.26], [-1.36, 2.72, 18.26], [-2.7, 2.18, 19.02], [-0.02, 4.91, 19.02], [0.05, 4.37, 20.59], [-0.02, 2.75, 20.55], [-1.35, 2.1, 21.23], [1.34, 4.94, 21.21], [-5.48, 6.99, 33.69], [-3.44, 7.42, 33.71], [-4.68, 5.37, 32.94], [-6.81, 4.85, 32.93], [-5.63, 3.83, 31.94], [-5.06, 7.66, 31.86], [-6.43, 5.45, 30.95], [-4.31, 5.98, 30.95], [-5.48, 7.0, 29.99], [-3.36, 7.53, 29.98], [-4.7, 5.35, 29.04], [-6.83, 4.82, 29.03], [-5.65, 3.8, 28.06], [-5.09, 7.63, 28.05], [-6.43, 5.42, 27.11], [-4.32, 5.97, 27.08], [-5.49, 7.0, 26.14], [-3.34, 7.46, 26.06], [-4.82, 5.3, 25.13], [-6.87, 4.75, 25.16], [-5.72, 3.67, 24.06], [-5.22, 7.61, 24.19], [-6.72, 5.42, 23.27], [-3.9, 6.36, 23.73], [-2.79, 5.53, 33.69], [-0.75, 5.97, 33.71], [-1.99, 3.92, 32.94], [-4.12, 3.4, 32.93], [-2.94, 2.38, 31.94], [-2.37, 6.2, 31.86], [-3.74, 4.0, 30.95], [-1.62, 4.52, 30.95], [-2.79, 5.55, 29.99], [-0.67, 6.08, 29.98], [-2.02, 3.9, 29.04], [-4.14, 3.36, 29.03], [-2.96, 2.35, 28.06], [-2.4, 6.17, 28.05], [-3.77, 4.01, 27.09], [-1.6, 4.54, 27.1], [-2.77, 5.54, 26.14], [-0.64, 6.12, 26.13], [-2.02, 3.94, 25.23], [-4.08, 3.41, 25.09], [-2.86, 2.43, 24.13], [-2.07, 6.13, 24.07], [-3.54, 4.18, 23.29], [-1.47, 4.62, 22.85], [-0.1, 4.08, 33.69], [1.93, 4.51, 33.71], [0.69, 2.46, 32.94], [-1.43, 1.94, 32.93], [-0.25, 0.92, 31.94], [0.32, 4.75, 31.86], [-1.05, 2.54, 30.95], [1.07, 3.07, 30.95], [-0.1, 4.09, 29.99], [2.02, 4.62, 29.98], [0.67, 2.44, 29.04], [-1.45, 1.91, 29.03], [-0.27, 0.89, 28.06], [0.29, 4.72, 28.05], [-1.05, 2.55, 27.12], [1.07, 3.07, 27.1], [-0.11, 4.1, 26.12], [2.01, 4.63, 26.14], [0.69, 2.38, 25.23], [-1.46, 1.91, 25.2], [-0.37, 0.87, 24.19], [0.24, 4.74, 24.17], [-0.96, 2.72, 23.44], [1.04, 3.03, 23.39]], "largest_force_eV_per_A": 0.075}, "run_times": ["structure search with the learned potential PET-MAD and D3 (184 atoms): 720 s on 16 vCPUs (AMD EPYC).", "r²SCAN+rVV10 potentials and edges of a bulk crystal in our DFT code (4 atoms): 3 s on 16 vCPUs (AMD EPYC).", "HSE06 band edges of a bulk crystal in our DFT code (4 atoms): 4 s on 16 vCPUs (AMD EPYC).", "r²SCAN+rVV10 relaxation of a slab in our DFT code, 5 runs (72 to 184 atoms): 118 to 803 s each on 16 vCPUs (Intel Xeon).", "r²SCAN+rVV10 single point of a slab in our DFT code, 5 runs (72 to 184 atoms): 94 to 447 s each on 16 vCPUs (Intel Xeon)."]}